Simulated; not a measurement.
{"material": "Pmn2₁ Cu₃AsS₄(010) on P-3m1 GeSb₄Te₇(0001)", "family": "junctions of semiconductors and insulators", "design": {"substrate": "GeSb4Te7", "film": "Cu3AsS4", "fit": 1}, "method": "Our DFT code. r²SCAN+rVV10 with PAW at 480 eV and a dipole correction, on two stoichiometric slabs that meet at one interface, in vacuum. A metal's slab is about 12 Å thick, and another's about 18 to 22 Å, or less in the densest crystals. The learned potential PET-MAD, with D3, thins the strained film, relaxes each slab's far face, and searches the placings of a few stored endings. It moves a magnetic metal, and some other magnets, only as a whole, and those thin as a usual metal does. For up to three pairs of endings, DFT then relaxes up to 6 Å on each side of the interface, with the rest of the film rigid, and the same atoms of each slab alone. The values are those of the pair with the highest work of separation less the cost of its two cuts, which is the potential's less what the bare slabs gain in DFT. Band edges are the unstrained bulk crystals' in HSE06, plus spin–orbit shifts from r²SCAN in VASP where an element is as heavy as Cu (in a magnet, only with Se, Br, Te or I). They are lined up by the atoms' potentials in each slab's middle, and followed to the interface along any field there. Where a metal's carriers enter r²SCAN's own bands, they are read just behind the relaxed atoms. The crystals were relaxed once beforehand in VASP's r²SCAN+rVV10, and PET-MAD ranked their faces.", "check_against_measurements": {"summary": "The valence offsets were compared with published measurements on 103 pairs, whatever face was measured, and the conduction offsets on 40, many of them derived from measured gaps. They were 0.91 and 0.93 eV off (root mean square). Half of the valence offsets were within 0.38 eV, but 19 missed by over 1 eV, and the worst by 3.9 eV. Sorted afterwards, those with a face that is said to be made neutral by a partly filled plane, or with a warning of a field, did no better than predicting no change, and those with a gap of over 6 eV were about 1.2 eV off. The work and the dipole are unchecked. About a fifth of the library was added after this comparison: most of its magnets, ordered alloys and semimetals, every crystal of over 24 atoms, and those with Pr, Nd or a noble gas.", "properties": {"valence offset": {"bar": "missed, with a mean error in a change of 0.92 eV, against a bar of 0.35 and 1.76 for predicting no change", "least_change_taken_as_resolved": "0.95 eV"}, "conduction offset": {"bar": "missed, with a mean error in a change of 0.70 eV, against a bar of 0.35 and 1.42 for predicting no change", "least_change_taken_as_resolved": "0.95 eV"}}}, "no_result": "The band edges of bulk GeSb₄Te₇ couldn't be calculated, so no DFT was run on the interface. The electrons did not reach self-consistency.", "run_times": ["r²SCAN+rVV10 potentials and edges of a bulk crystal in our DFT code, 2 runs (12 to 16 atoms): 9 to 17 s each on 16 vCPUs (AMD EPYC).", "HSE06 band edges of a bulk crystal in our DFT code, 2 runs (12 to 16 atoms): 26 to 36 s each on 16 vCPUs (AMD EPYC, Intel Xeon).", "structure search with the learned potential PET-MAD and D3 (200 atoms): 346 s on 16 vCPUs (AMD EPYC)."]}